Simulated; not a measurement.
{"step": "CHC* → C2* + H*", "face": "IrAl(110)", "method": "r²SCAN+rVV10 single points in two plane-wave PAW programs, our DFT code and VASP 6.6.1 (at 600 eV, mostly on its GW or hard potentials, with real-space projectors and from a rough start in RPBE), on a saddle and the minima on its two sides, as rev-vdW-DF2 made them from a learned potential's path. They share the slab of 64 atoms, the k-mesh and the smearing. Both values are without spin, so that they can be compared. rev-vdW-DF2 found no moment at the saddle, though r²SCAN may have a lower, magnetic state. The minima needn't be the lowest states of the reactants and products, and a star marks what is adsorbed. This tests the programs, and says nothing of the functional's own error.", "bonded": {"before": "C to 2 Al and 1 Ir (×2)", "top": "C to 2 Al and 1 Ir (×2); H to 1 Ir", "after": "C to 2 Al and 1 Ir (×2); H to 1 Ir"}, "top_above_the_minimum_before_it_eV": {"our DFT code": 1.07, "VASP": 1.064, "difference": "0.006 eV, 0.6% of their mean size"}, "top_above_the_minimum_after_it_eV": {"our DFT code": 0.883, "VASP": 0.886, "difference": "0.003 eV, 0.3% of their mean size"}, "run_times": ["r²SCAN+rVV10 single point on a slab in our DFT code, with a search for lower electronic states, 3 runs (67 atoms): 78 to 163 s each on 16 vCPUs (AMD EPYC, Intel Xeon)."]}